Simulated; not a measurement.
{"formula": "VSeI", "space_group": "I-4m2", "property": "altermagnetism and spin splitting", "method": {"name": "r²SCAN+rVV10", "program": "dft", "known_error": "Its classing of a given order agreed with a second analysis for all 137 antiferromagnets in our tests, so it is as sure as the calculated order and structure."}, "notes": ["These values belong to the calculated collinear order, which may well not be the real one, and another order would have others.", "The values leave out spin–orbit coupling.", "The remaining notes are on the crystal's structure and ground state.", "Without a U, the gap in r²SCAN+rVV10 of a compound with moments on an open d shell can be several times too narrow.", "r²SCAN+rVV10 can choose the wrong magnetic order, or give one to a crystal that really has none."], "caution": "The crystal's structure or ground state is in some doubt; see the notes after the results.", "structure": {"cell": {"a": 7.707, "c": 10.508}, "sites": [["V", "8i", 0.2238, 0, 0.0978], ["Se", "8i", 0.2334, 0, 0.8688], ["I", "8i", 0.2563, 0, 0.3765]], "relaxed_in": "r²SCAN+rVV10", "starting_structure": "a guess, made by putting other elements into another crystal's structure, and relaxing or resizing it with learned potentials"}, "values": {"is_altermagnet": false, "largest_spin_moment_within_a_sphere_μB": 1.86, "best_other_order_less_best_altermagnet_meV_per_magnetic_atom": -20}, "ground_state": {"method": "r²SCAN+rVV10", "program": "dft", "energy_above_hull_meV_per_atom": 16, "magnetic_order": "antiferromagnetic", "kind_of_order_is_decided_in_this_method": false}, "notes_on_the_results": {"notes": ["In the calculated order, spins are parallel out to 4.26 Å, and opposed in all of the V–V pairs at 4.39 Å. The real crystal's pattern can be another.", "It isn't an altermagnet, since a translation takes one spin's atoms to the other's, which makes the two spins' bands the same at every k-point. Of the orders that were searched, the best altermagnet lies 20 meV per V higher. That compares the best order of each sort on the structure and k-points of the search's rougher runs, and so leaves out what each gains by relaxing.", "The remaining notes are on the crystal's structure and ground state.", "The crystal's relaxation began in space group F-43m with 12 atoms in the primitive cell, and didn't keep that symmetry.", "The magnetic order is undecided, since the states that were compared may fill their orbitals differently.", "Against the structure on which the magnetic orders were first compared, the lowest one's relaxation strains the crystal by up to 2.1% and shifts atoms by up to 0.13 Å."]}}